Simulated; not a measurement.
{"property": "nucleation of a metal on a surface: a small cluster, flat against heaped", "metal": "Ir", "atoms": 3, "substrate": "bare IrO₂(110)", "series": ["Ir clusters on bare IrO₂(110), by the number of atoms", "Clusters of 3 atoms on bare IrO₂(110), by the metal", "Clusters of 3 Ir atoms, by the substrate"], "slab": "The slab was cut from the bulk crystal, with 3 trilayers. The lowest is held at the bulk's places. Its cell has 108 atoms. This thin slab shears by about 0.2 Å across its rows, which a thick one may not.", "method": "Plane-wave PAW DFT, with a dipole correction, a 3×3 k-mesh and 0.15 eV of Gaussian smearing, from which the energies are extrapolated to none. r²SCAN+rVV10 (cutoff 570 eV) chose the structures. RPBE (510 eV) and PBEsol (510 eV) relaxed those again wherever they give a value, with no wider search. All are on r²SCAN+rVV10's lattice. In the DFT code each final energy had a search for lower electronic states with collinear spins, which doesn't try every magnetic order. There is no spin–orbit, zero-point or thermal term, and no vibrations were calculated. The free atom is in each method's lowest state, which needn't be the real atom's.", "search": "The learned potentials PET-MAD-S v1.6.0 and PET-OMat-S v1.0.0 (with D3) and a third one relaxed 370 random, grown and altered starts, and any that split or came within 4.3 Å of its periodic image was dropped. r²SCAN+rVV10 at 450 eV on a 2×2 k-mesh shifted off Γ began to relax 18 of their low structures, and went on with 6, of which 3 had the full settings. A potential also chose some of the relaxations' steps, but every structure here ends on DFT's own forces (at most 0.06 eV/Å, or 0.08 in the other relaxed methods).", "definitions": "A cluster is heaped if an atom sits on top of others, or stands over 1.2 Å above one and clearly further from the slab, so an upright one counts. Any other is called flat, and can be tilted, puckered or even three-dimensional. Either may be a saddle. One under which a bond of the slab has parted counts apart, as reacted. Reactions, alloying and defects weren't searched for. But for their difference, the energies are of the lower of flat and heaped, and a positive binding is a gain.", "known_errors": "This method missed our own marks against measurements. In r²SCAN+rVV10, dimers' binding on metals had a median error of 47% (0.09 eV; always guessing the measured median gives 34%), too strong in 6 of 14, with the right sign in 10 of 11 changes over 0.1 eV. Lone atoms' binding, nearly all on metals, had a median error of 26% (0.53 eV; always guessing the measured median gives 15%), too strong in 21 of 26, with the right sign in 48 of 62 changes over 0.1 eV. Whether the flat cluster of six is the lower gave the observed wetting in 50 of 59 pairs, and wrongly said 'wets' in 9 and 'does not wet' in 0, while guessing that metals alone are wetted gets 50. No nitride, silica or passivated face was among these. A search of twice the effort from another seed, on 25 random pairs of this sort, ended over 0.1 eV lower for 8 of 129 structures and as much higher for 1 (by at most 1.2 eV, or 11% of that one's binding against free atoms). It found 6 forms that the first hadn't, and missed 3. With a denser mesh (and a metal one layer thicker) or a wider sheet, the binding per atom of 12 clusters of four against free atoms moved by at most 0.09 eV (2%). Heaped less flat moved by at most 0.11 eV (10% of its mean size), but for one case whose new search missed the lowest heap, by 2.0 eV.", "doubts": ["Some of these results are doubtful; see the notes after them."], "energies_eV": {"heaped less flat, for the whole cluster (positive if flat is lower)": {"r²SCAN+rVV10": 0.43, "RPBE": -0.02, "PBEsol": 0.38}, "binding per atom, against lone adatoms": {"r²SCAN+rVV10": 1.17, "RPBE": 1.14, "PBEsol": 1.41}, "binding of the last atom, against a lone adatom": {"r²SCAN+rVV10": 1.54, "RPBE": 1.48, "PBEsol": 1.9}, "energy per atom over the bulk metal": {"r²SCAN+rVV10": 2.0, "RPBE": 1.93, "PBEsol": 2.24}, "binding per atom, against free atoms": {"r²SCAN+rVV10": 5.57, "RPBE": 4.59, "PBEsol": 6.13}}, "agreement_on_the_sign": {"heaped less flat, for the whole cluster (positive if flat is lower)": "too close to tell, as a value is within 0.05 eV of zero", "binding per atom, against lone adatoms": "all 3 methods agree"}, "structures_in_r²SCAN+rVV10": {"surface_cell_ang": [[11.4, 0.0], [-4.37, 10.52]], "flat": {"shape": "planar", "raised_atoms": 0, "distances_between_neighbours_ang": [2.29, 2.38], "each_atom's_nearest_in_the_slab_ang": ["O 1.97", "O 2.01", "O 1.94"], "heights_over_the_clean_slab's_highest_atom_but_H_ang": [1.07, 0.93, 0.95], "largest_move_of_a_slab_atom_but_H_ang": 0.43, "bader_charge_e": 1.19, "atoms'_Hirshfeld_moments_muB": [0.0, 0.0, 0.2], "moment_of_the_cell_muB": -0.1, "work_function_eV": 5.26, "binding_within_the_cluster_lifted_off_and_frozen_eV": 7.43, "binding_of_that_frozen_cluster_to_the_slab_eV": 9.28, "distance_to_its_periodic_image_ang": 7.7, "atoms_from_its_middle_ang": ["Ir -0.17 1.89 0.08", "Ir -0.89 -0.27 -0.05", "Ir 1.06 -1.62 -0.03"], "nearest_slab_atoms_ang": ["O 0.26 -3.19 -0.85", "O 0.84 3.30 -0.84", "O -2.35 -1.41 -0.84", "Ir 1.89 -0.80 -2.22", "Ir -0.71 1.00 -2.25", "O -0.08 -0.88 -2.61", "O -1.41 2.90 -2.23", "O 2.59 -2.68 -2.21", "O 1.29 1.08 -2.27", "Ir -1.16 -2.49 -2.17", "O -2.73 0.89 -2.24"]}, "heaped": {"shape": "planar", "raised_atoms": 1, "distances_between_neighbours_ang": [2.35, 2.35, 2.5], "each_atom's_nearest_in_the_slab_ang": ["O 2.01", "O 2.01", "O 3.54"], "heights_over_the_clean_slab's_highest_atom_but_H_ang": [0.97, 0.97, 2.31], "largest_move_of_a_slab_atom_but_H_ang": 0.41, "bader_charge_e": 0.88, "atoms'_Hirshfeld_moments_muB": [0.3, 0.3, 1.5], "moment_of_the_cell_muB": 2.3, "work_function_eV": 5.21, "binding_within_the_cluster_lifted_off_and_frozen_eV": 7.92, "binding_of_that_frozen_cluster_to_the_slab_eV": 8.37, "distance_to_its_periodic_image_ang": 9.4, "atoms_from_its_middle_ang": ["Ir -1.31 0.29 -0.45", "Ir 0.77 -1.10 -0.45", "Ir 0.54 0.81 0.89"], "nearest_slab_atoms_ang": ["O -2.57 -0.99 -1.34", "O 0.07 -2.75 -1.34", "Ir -0.95 1.40 -2.62", "Ir 1.65 -0.34 -2.62", "O -0.31 -0.46 -3.03", "O -2.96 1.32 -2.68", "O 2.35 -2.23 -2.68", "Ir -1.38 -2.07 -2.63", "O 1.03 1.54 -2.54"]}}, "lone_adatom": {"binding_against_the_free_atom_eV": {"r²SCAN+rVV10": 4.4, "RPBE": 3.45, "PBEsol": 4.73}, "in_r²SCAN+rVV10": {"each_atom's_nearest_in_the_slab_ang": ["O 1.91"], "heights_over_the_clean_slab's_highest_atom_but_H_ang": [0.95], "largest_move_of_a_slab_atom_but_H_ang": 0.56, "bader_charge_e": 0.43, "atoms'_Hirshfeld_moments_muB": [1.2], "moment_of_the_cell_muB": 0.1, "work_function_eV": 5.6}}, "free_atom's_unpaired_electrons": {"r²SCAN+rVV10": 3.0, "RPBE": 3.0, "PBEsol": 3.0}, "bulk_metal_cohesive_energy_eV": {"r²SCAN+rVV10": 7.58, "RPBE": 6.53, "PBEsol": 8.38}, "clean_slab_in_r²SCAN+rVV10": {"work_function_eV": 6.09}, "other_runs": "Those of the lone adatom, the clean slab and the other references are in this pair's record of two atoms, and each smaller cluster's in its own.", "notes_on_the_results": {"doubts": ["Under the lone adatom, a slab atom over 4.5 Å away moved by 0.6 Å, so its energy may include a change of the surface itself."]}, "run_times": ["relaxations with a learned potential, and not DFT, 4 runs (111 atoms): 1 to 21 s each on one shared H100.", "search for a cluster's structures on the learned potential PET-MAD-S v1.6.0 (111 atoms): 989 s on 8 vCPUs (AMD EPYC).", "search for a cluster's structures on the learned potential PET-OMat-S v1.0.0 (111 atoms): 495 s on 8 vCPUs (AMD EPYC).", "r²SCAN+rVV10 points of a first look at a cluster, in the DFT code, 9 runs (111 atoms): 122 to 536 s each on 16 vCPUs (AMD EPYC, AMD EPYC 9755, Intel Xeon, Intel Xeon 6975P-C).", "r²SCAN+rVV10 points of a first look at a cluster (first steps chosen on PET-MAD-S v1.6.0, corrected to them), in the DFT code, 4 runs (111 atoms): 321 to 545 s each on 16 vCPUs (AMD EPYC, Intel Xeon, Intel Xeon Platinum 8488C).", "r²SCAN+rVV10 points of a first look at a cluster (first steps chosen on PET-OMat-S v1.0.0, corrected to them), in the DFT code, 5 runs (111 atoms): 307 to 385 s each on 16 vCPUs (AMD EPYC, AMD EPYC 9755, Intel Xeon).", "r²SCAN+rVV10 points that relax a cluster (first steps chosen on PET-OMat-S v1.0.0, corrected to them), in the DFT code, 3 runs (111 atoms): 281 to 1,037 s each on 16 vCPUs (AMD EPYC, Intel Xeon 6975P-C).", "r²SCAN+rVV10 points that relax a cluster (first steps chosen on PET-MAD-S v1.6.0, corrected to them), in the DFT code (111 atoms): 75 s on 8 vCPUs (AMD EPYC 9755).", "r²SCAN+rVV10 points that relax a cluster (first steps chosen on PET-MAD-S v1.6.0, corrected to them), in the DFT code (111 atoms): 293 s on 16 vCPUs (Intel Xeon 6975P-C).", "r²SCAN+rVV10 points that relax a cluster, in the DFT code (111 atoms): 309 s on 16 vCPUs (Intel Xeon 6975P-C).", "r²SCAN+rVV10 points that relax a cluster, with the search for lower states (first steps chosen on PET-OMat-S v1.0.0, corrected to them), in the DFT code (111 atoms): 3,644 s on 32 vCPUs (AMD EPYC 9755).", "r²SCAN+rVV10 points that relax a cluster, with the search for lower states (first steps chosen on PET-MAD-S v1.6.0, corrected to them), in the DFT code (111 atoms): 3,992 s on 32 vCPUs (AMD EPYC).", "r²SCAN+rVV10 points that relax a cluster, with the search for lower states, in the DFT code (111 atoms): 922 s on 32 vCPUs (AMD EPYC).", "RPBE points that relax a cluster, with the search for lower states (first steps chosen on PET-MAD-S v1.6.0, corrected to them), in the DFT code (111 atoms): 470 s on 32 vCPUs (AMD EPYC).", "PBEsol points that relax a cluster, with the search for lower states (first steps chosen on PET-MAD-S v1.6.0, corrected to them), in the DFT code (111 atoms): 427 s on 32 vCPUs (AMD EPYC).", "r²SCAN+rVV10 single points of a cluster lifted off its slab, with the search for lower states, in the DFT code, 2 runs (3 atoms): 628 to 1,601 s each on 8 vCPUs (Intel Xeon).", "RPBE points that relax a cluster, with the search for lower states, in the DFT code (111 atoms): 488 s on 32 vCPUs (AMD EPYC).", "PBEsol points that relax a cluster, with the search for lower states, in the DFT code (111 atoms): 588 s on 32 vCPUs (Intel Xeon)."]}